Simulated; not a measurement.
{"series": "Selective deposition: each precursor on a layer of HexSH [hexanethiol] on bare TiN(100)", "what_changes": "the precursor", "about": "These values are gathered from the members' own records, and the series may have further members that aren't given here. A pair of members is compared in the methods that have both. The methods disagree on it if two put it in opposite orders, each by more than any stated margin, and it's otherwise too close to tell if one is within that margin. Signs are counted likewise. A percentage is null where the mean size is within the margin. Agreement between methods doesn't show that they're right.", "quantities": [{"quantity": "the whole precursor's adsorption energy on the full layer, in eV", "methods_and_checks": ["Plane-wave PAW DFT on slabs in the DFT code. Learned potentials proposed the structures, r²SCAN+rVV10 converged them, and any other method is a single point on those. Energies have no zero-point terms. Each member has the fastest of its searched reactions, by transition-state theory at 250 °C and 10 Pa, so the sort can change along the series. A product can fall back until its by-product leaves, or until a further step uses it up, which is assumed to take a second. An H atom that splits off an arriving molecule on a metal is assumed not to return. The layer is one packing in a small periodic cell, on an ideal slab, and a missing molecule repeats in every cell. A real layer has a range of gaps, and boundaries and dirt, and can spread aside to make room. A co-reactant can also change it, as by hydrolysing a silane's remaining ligands. So these numbers don't say whether a real film grows. No barrier in a layer has been checked against a measurement. Forty cases on layers were searched again, from another seed and with twice the effort. In r²SCAN+rVV10, 76 bound states moved by 0.06 eV on average (5% of the binding), and three were lower by 0.2 to 0.9 eV. 126 reactions' tops moved by 0.15 eV (13% of their mean distance from the gas's level): 12 were lower by 0.2 to 1.3 eV, and 14 higher by 0.2 to 1.0. So the fastest rate at 250 °C moved over a hundredfold on 17 of 75 faces. Both searches share their potentials and their rules for sites, and can miss the same path. These are calculated steps on ideal slabs, and no forecast of whether or where a film grows, even where the methods agree. A rule that we built on such steps called 22 of 50 published cases of selective deposition rightly (44%), where always saying “no selectivity” gets 25."], "members": [{"member": "MoCl₅ [molybdenum pentachloride]", "note": "It's held by a transfer of charge, with no bond, and so this depends on its coverage.", "r²SCAN+rVV10": -0.84, "rev-vdW-DF2": -0.68, "optB88-vdW": -0.88}, {"member": "MoO₂Cl₂ [dichlorodioxomolybdenum]", "r²SCAN+rVV10": -0.36, "rev-vdW-DF2": -0.3, "optB88-vdW": -0.44}, {"member": "RuO₄ [ruthenium tetroxide]", "r²SCAN+rVV10": -0.57, "rev-vdW-DF2": -0.43, "optB88-vdW": -0.59}]}, {"quantity": "the energy of the fastest reaction's top on the full layer, from the reactants, in eV", "methods_and_checks": ["Plane-wave PAW DFT on slabs in the DFT code. Learned potentials proposed the structures, r²SCAN+rVV10 converged them, and any other method is a single point on those. Energies have no zero-point terms. Each member has the fastest of its searched reactions, by transition-state theory at 250 °C and 10 Pa, so the sort can change along the series. A product can fall back until its by-product leaves, or until a further step uses it up, which is assumed to take a second. An H atom that splits off an arriving molecule on a metal is assumed not to return. The layer is one packing in a small periodic cell, on an ideal slab, and a missing molecule repeats in every cell. A real layer has a range of gaps, and boundaries and dirt, and can spread aside to make room. A co-reactant can also change it, as by hydrolysing a silane's remaining ligands. So these numbers don't say whether a real film grows. No barrier in a layer has been checked against a measurement. Forty cases on layers were searched again, from another seed and with twice the effort. In r²SCAN+rVV10, 76 bound states moved by 0.06 eV on average (5% of the binding), and three were lower by 0.2 to 0.9 eV. 126 reactions' tops moved by 0.15 eV (13% of their mean distance from the gas's level): 12 were lower by 0.2 to 1.3 eV, and 14 higher by 0.2 to 1.0. So the fastest rate at 250 °C moved over a hundredfold on 17 of 75 faces. Both searches share their potentials and their rules for sites, and can miss the same path. These are calculated steps on ideal slabs, and no forecast of whether or where a film grows, even where the methods agree. A rule that we built on such steps called 22 of 50 published cases of selective deposition rightly (44%), where always saying “no selectivity” gets 25."], "members": [{"member": "MoCl₅ [molybdenum pentachloride]", "note": "[C₆H₁₃S]* + MoCl₅ → Cl* + [C₆H₁₃S]MoCl₄, where the inhibitor's group is in square brackets. Its top is a constrained structure, and no saddle.", "r²SCAN+rVV10": 1.66, "rev-vdW-DF2": 2.32, "optB88-vdW": 2.01}, {"member": "MoO₂Cl₂ [dichlorodioxomolybdenum]", "note": "[C₆H₁₃S]* + MoO₂Cl₂ → Cl* + [C₆H₁₃S]MoO₂Cl, where the inhibitor's group is in square brackets. Its top is a constrained structure, and no saddle.", "r²SCAN+rVV10": 1.53, "rev-vdW-DF2": 1.73, "optB88-vdW": 1.55}, {"member": "RuO₄ [ruthenium tetroxide]", "note": "[C₆H₁₂S]H* + RuO₄ → [C₆H₁₂S]ORuO₂(OH)*, where the inhibitor's group is in square brackets. Its top is a constrained structure, and no saddle.", "rev-vdW-DF2": 1.09, "optB88-vdW": 0.91}]}, {"quantity": "the whole precursor's adsorption energy on the layer with one molecule missing, in eV", "methods_and_checks": ["Plane-wave PAW DFT on slabs in the DFT code. Learned potentials proposed the structures, r²SCAN+rVV10 converged them, and any other method is a single point on those. Energies have no zero-point terms. Each member has the fastest of its searched reactions, by transition-state theory at 250 °C and 10 Pa, so the sort can change along the series. A product can fall back until its by-product leaves, or until a further step uses it up, which is assumed to take a second. An H atom that splits off an arriving molecule on a metal is assumed not to return. The layer is one packing in a small periodic cell, on an ideal slab, and a missing molecule repeats in every cell. A real layer has a range of gaps, and boundaries and dirt, and can spread aside to make room. A co-reactant can also change it, as by hydrolysing a silane's remaining ligands. So these numbers don't say whether a real film grows. No barrier in a layer has been checked against a measurement. Forty cases on layers were searched again, from another seed and with twice the effort. In r²SCAN+rVV10, 76 bound states moved by 0.06 eV on average (5% of the binding), and three were lower by 0.2 to 0.9 eV. 126 reactions' tops moved by 0.15 eV (13% of their mean distance from the gas's level): 12 were lower by 0.2 to 1.3 eV, and 14 higher by 0.2 to 1.0. So the fastest rate at 250 °C moved over a hundredfold on 17 of 75 faces. Both searches share their potentials and their rules for sites, and can miss the same path. These are calculated steps on ideal slabs, and no forecast of whether or where a film grows, even where the methods agree. A rule that we built on such steps called 22 of 50 published cases of selective deposition rightly (44%), where always saying “no selectivity” gets 25."], "members": [{"member": "MoCl₅ [molybdenum pentachloride]", "note": "It's held by a transfer of charge, with no bond, and so this depends on its coverage.", "r²SCAN+rVV10": -1.23, "rev-vdW-DF2": -0.94, "optB88-vdW": -1.25}, {"member": "MoO₂Cl₂ [dichlorodioxomolybdenum]", "r²SCAN+rVV10": -3.37, "rev-vdW-DF2": -2.68, "optB88-vdW": -2.97}]}, {"quantity": "the energy of the fastest reaction's top on the layer with one molecule missing, from the reactants, in eV", "methods_and_checks": ["Plane-wave PAW DFT on slabs in the DFT code. Learned potentials proposed the structures, r²SCAN+rVV10 converged them, and any other method is a single point on those. Energies have no zero-point terms. Each member has the fastest of its searched reactions, by transition-state theory at 250 °C and 10 Pa, so the sort can change along the series. A product can fall back until its by-product leaves, or until a further step uses it up, which is assumed to take a second. An H atom that splits off an arriving molecule on a metal is assumed not to return. The layer is one packing in a small periodic cell, on an ideal slab, and a missing molecule repeats in every cell. A real layer has a range of gaps, and boundaries and dirt, and can spread aside to make room. A co-reactant can also change it, as by hydrolysing a silane's remaining ligands. So these numbers don't say whether a real film grows. No barrier in a layer has been checked against a measurement. Forty cases on layers were searched again, from another seed and with twice the effort. In r²SCAN+rVV10, 76 bound states moved by 0.06 eV on average (5% of the binding), and three were lower by 0.2 to 0.9 eV. 126 reactions' tops moved by 0.15 eV (13% of their mean distance from the gas's level): 12 were lower by 0.2 to 1.3 eV, and 14 higher by 0.2 to 1.0. So the fastest rate at 250 °C moved over a hundredfold on 17 of 75 faces. Both searches share their potentials and their rules for sites, and can miss the same path. These are calculated steps on ideal slabs, and no forecast of whether or where a film grows, even where the methods agree. A rule that we built on such steps called 22 of 50 published cases of selective deposition rightly (44%), where always saying “no selectivity” gets 25."], "members": [{"member": "MoCl₅ [molybdenum pentachloride]", "note": "MoCl₅ → MoCl₄* + Cl*. Its top is a constrained structure, and no saddle. Somewhere on its path inhibitors have moved across the face, with no barrier calculated for that. Somewhere on its path other bonds changed too, or an inhibitor was pushed up.", "r²SCAN+rVV10": -0.93, "rev-vdW-DF2": -0.31, "optB88-vdW": -0.7}, {"member": "MoO₂Cl₂ [dichlorodioxomolybdenum]", "note": "[C₆H₁₃S]* + MoO₂Cl₂ → Cl* + [C₆H₁₃S]MoO₂Cl, where the inhibitor's group is in square brackets. Its top is a constrained structure, and no saddle.", "r²SCAN+rVV10": -0.31, "rev-vdW-DF2": -0.06, "optB88-vdW": -0.35}, {"member": "RuO₄ [ruthenium tetroxide]", "note": "[C₆H₁₃S]* + RuO₄ → [C₆H₁₃S]ORuO₃*, where the inhibitor's group is in square brackets. Somewhere on its path other bonds changed too, or an inhibitor was pushed up.", "r²SCAN+rVV10": -4.79, "rev-vdW-DF2": -3.8, "optB88-vdW": -4.18}]}]}